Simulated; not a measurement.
{"formula": "MnAt2", "space_group": "P-3m1", "property": "relaxed structure and formation energy", "method": {"name": "r²SCAN+rVV10", "program": "our DFT code", "known_error": "On layered crystals in our tests, it missed measured formation enthalpies by 0.08 eV per atom and volumes by 1.9% on average."}, "notes": ["DFT took every step of the relaxation. No distortion of lower symmetry was looked for, except any that an order of spins or orbitals brings, so the crystal may be unstable against one.", "The values with spin–orbit coupling rest on a further run, with no atom moved and the spins started along c. All the others leave it out. In our tests on six compounds, our DFT code and VASP differed by 0.01 eV per atom on average in the coupling's effect on the formation energy.", "The hull is built from a list of measured and predicted phases of these elements, in the same method. Most of those were relaxed by a learned potential and then loosely by DFT, which in a few left the potential's cell as it was.", "Nearly all the compounds of At from which the hull is built are copies of like elements' compounds, so a missing competing phase is likelier than usual.", "Spin–orbit coupling, left out unless a result names it, is strong in At. In our r²SCAN tests it raised four astatides' formation energies by 0.2 eV per At atom, lowered KAtF₄'s by as much, and narrowed the astatides' gaps by up to 0.9 eV.", "Astatine has no stable isotope, so this crystal is radioactive.", "Its gap is called direct or indirect in the zone of the magnetic cell, which is 4 times as large as the crystal's primitive cell and folds its bands.", "Without a U, the gap in r²SCAN+rVV10 of a compound with moments on an open d shell can be several times too narrow.", "With spin–orbit coupling a gap in r²SCAN+rVV10 is usually too narrow, so it needn't be nearer the real one than the gap without.", "r²SCAN+rVV10 can choose the wrong magnetic order, or give one to a crystal that really has none."], "caution": "Some of these results are doubtful; see the notes after them.", "values": {"formation_energy_eV_per_atom": -0.576, "energy_above_hull_meV_per_atom": 0, "band_gap_eV": 2.18, "gap_is_direct": false, "least_direct_gap_eV": 2.25, "density_g_per_cm3": 7.27, "volume_Å3_per_atom": 36.17, "magnetic_order": "antiferromagnetic", "kind_of_order_is_decided_in_this_method": true, "net_moment_μB_per_formula_unit": 0.0, "formation_energy_with_spin_orbit_eV_per_atom": -0.448, "band_gap_with_spin_orbit_eV": 1.64, "dimensions_of_bonding": 2, "is_polar": false, "nearest_neighbours_Å": {"Mn–At": 2.99}, "neighbours": {"Mn": "6 At at 2.99 Å [MnAt₆ octahedron]", "At": "3 Mn at 2.99 Å"}, "lowest_mixture_of_other_formulas": [{"formula": "MnAt3", "space_group": "C2/m", "share_of_atoms": 0.889, "formation_energy_eV_per_atom": -0.373, "structure_is_by_analogy": true}, {"formula": "Mn", "share_of_atoms": 0.111}], "energy_above_that_mixture_meV_per_atom": -244}, "structure": {"cell": {"a": 4.228, "c": 7.009}, "sites": [["Mn", "1a", 0, 0, 0], ["At", "2d", "1/3", "2/3", 0.2465]], "relaxed_in": "r²SCAN+rVV10", "before_relaxation": {"source": "a guess, made by putting other elements into another crystal's structure, with its cell estimated from like compounds, by learned potentials and a fit to DFT's volumes", "space_group": "P-3m1", "cell": {"a": 4.434, "c": 6.935}, "sites": [["Mn", "1a", 0, 0, 0], ["At", "2d", "1/3", "2/3", 0.2146]]}}, "notes_on_the_results": {"notes": ["The strongest bonds, judged by their lengths, form layers, and the shortest contact between those is At–At at 4.31 Å.", "The formation energy is relative to antiferromagnetic δ-Mn (lower in r²SCAN+rVV10 than its usual form) and solid At₂ (a calculated form, as the solid has never been made).", "Another structure of this formula, one built by analogy with a form of MnBr₂, in space group Fd-3m, lies 1 meV per atom above the crystal, which counts as a tie, and has nearly the same volume."]}, "run_times": {"relaxation_and_ground_state": ["Our DFT code, r²SCAN+rVV10 single point, 7 runs (spin-polarised): from 9 s (3 atoms, 108 k-points, light settings) to 22 s (6 atoms, 72 k-points, light settings) on 4 vCPUs, summing to 99 s.", "Our DFT code, r²SCAN+rVV10 single point, 2 runs (12 atoms, 48 k-points, spin-polarised, light settings): 15 to 18 s each on 16 vCPUs (AMD EPYC).", "Our DFT code, r²SCAN+rVV10 relaxation (3 atoms, 100 k-points, spin-polarised, 23 steps): 2.9 min on 4 vCPUs (Intel Xeon).", "Our DFT code, r²SCAN+rVV10 relaxation, 4 runs (spin-polarised): from 62 s (3 atoms, 450 k-points, 11 steps) to 4.7 min (12 atoms, 144 k-points, 9 steps) on 16 vCPUs (AMD EPYC), summing to 11 min.", "Our DFT code, r²SCAN+rVV10 single point with band energies, 6 runs (12 atoms, spin-polarised): from 22 s (16 k-points, bands at 15 k-points) to 78 s (144 k-points, bands at 10 k-points) on 16 vCPUs, summing to 5.6 min.", "Our DFT code, r²SCAN+rVV10+SOC single point with band energies, 2 runs (12 atoms, 16 k-points): 2.8 min (bands at 15 k-points) and 43 min (with a search for the band edges over many further k-points) on 16 vCPUs.", "Together these used 17 vCPU-hours."]}}